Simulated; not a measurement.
{"formula": "Y2BC", "space_group": "C2/m", "property": "Bader charges", "method": {"name": "r²SCAN+rVV10, with Bader's analysis of the density", "program": "our DFT code", "known_error": "In our tests on over 100 crystals, our DFT code's and VASP's mean charges of an element differed by 0.01 e in the median, and by about 0.3 e at most, in perchlorates, where our DFT code's match a calculation with all the electrons."}, "notes": ["Sites are numbered by element in the order of the structure's list, and are given only where an element's atoms differ by 0.05 e or more.", "A Bader charge is not an oxidation state: in a salt it's usually smaller, and in an alloy it also counts how the atoms share the space.", "Our own script averages the atoms' charges, and gives any maximum of the density on a bond between two like atoms of a non-metal or metalloid to those atoms.", "Electrons between the atoms, as in an electride, count as an atom's unless the density has a maximum there."], "caution": "The crystal's structure or ground state is in some doubt; see the notes after the results.", "structure": {"cell": {"a": 12.222, "b": 3.525, "c": 9.186, "beta": 130.09}, "sites": [["Y", "4i", 0.0628, 0, 0.3601], ["Y", "4i", 0.2993, 0, 0.8875], ["B", "4i", 0.4192, 0, 0.3905], ["C", "4i", 0.3739, 0, 0.1954]], "relaxed_in": "r²SCAN+rVV10", "starting_structure": "a guess, made by putting other elements into another crystal's structure, and relaxing or resizing it with learned potentials"}, "values": {"mean_charges_e": {"Y": 1.4, "B": -0.18, "C": -2.51}, "charges_of_unlike_sites_e": {"Y1": 1.36, "Y2": 1.45}, "mean_basin_volumes_Å3": {"Y": 20.9, "B": 14.1, "C": 18.2}, "electrons_outside_the_atoms_per_formula_unit": 0.11}, "ground_state": {"method": "r²SCAN+rVV10", "program": "our DFT code", "energy_above_hull_meV_per_atom": 9, "magnetic_order": "none", "kind_of_order_is_decided_in_this_method": false}, "notes_on_the_results": {"notes": ["The density has maxima away from the nuclei, whose 0.11 electrons per formula unit belong to no atom.", "The basins leave out 2% of the cell, where the density is under 0.001 electrons per bohr³ or belongs to no atom.", "The remaining notes are on the crystal's structure and ground state.", "The magnetic order is undecided, since the lowest states are too close to rank with confidence."]}, "run_times": {"this_property": ["Our DFT code, r²SCAN+rVV10 single point with Bader charges (8 atoms, 648 k-points): 11 s on 16 vCPUs (AMD EPYC)."]}}